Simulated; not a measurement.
{"formula": "RaVN2", "space_group": "Cmce", "property": "band gap", "method": {"name": "HSE06, without phonons or spin–orbit coupling, but for the values that name the coupling", "program": "dft", "known_error": "In our tests on 150 semiconductors to which it gave 1 to 4 eV, HSE06 missed the measured gap by 0.3 eV on average, and was up to about 1 eV too narrow in ionic ones."}, "notes": ["HSE06's band edges were sought on its k-mesh, at points where the ground state's bands lie at or near their edges, and where its own levels pointed to a narrower gap. So a place that symmetry doesn't fix is usually taken from those bands, and is only rough.", "The change that spin–orbit coupling makes to the gap is from HSE06 made self-consistent with it.", "Coordinates of k are in the reciprocal axes of the conventional cell.", "The remaining notes are on the crystal's structure and ground state.", "Nearly all the compounds of Ra from which the hull is built are copies of like elements' compounds, so a missing competing phase is likelier than usual."], "structure": {"cell": {"a": 5.883, "b": 12.018, "c": 7.91}, "sites": [["Ra", "8f", 0, 0.1669, 0.0693], ["V", "8f", 0, 0.0516, 0.641], ["N", "8e", 0.25, 0.3933, 0.25], ["N", "8f", 0, 0.1032, 0.4176]], "relaxed_in": "r²SCAN", "starting_structure": "a guess, made by putting other elements into another crystal's structure, with its cell estimated from like compounds, by learned potentials and a fit to DFT's volumes"}, "values": {"band_gap_eV": 1.17, "gap_type": "indirect", "valence_top_at": "Γ", "conduction_bottom_at": "near k = (0.33, 0, 0)", "least_direct_gap_eV": 1.28, "least_direct_gap_at": "near k = (0.26, 0.01, 0.01)", "band_gap_with_spin_orbit_eV": 1.17, "least_direct_gap_with_spin_orbit_eV": 1.28}, "ground_state": {"method": "r²SCAN", "program": "dft", "energy_above_hull_meV_per_atom": 13, "band_gap_eV": 0.17, "band_gap_with_spin_orbit_eV": 0.18, "magnetic_order": "none"}, "run_times": {"this_property": ["HSE06 single point with band energies, 2 runs (16 atoms): 13 s (3×3×3 k-mesh, bands at 3 k-points) and 27 s (48 k-points, bands at 2 k-points) on 32 vCPUs.", "HSE06+SOC single point with band energies (16 atoms, 3×3×3 k-mesh, bands at 3 k-points): 23 min on 16 vCPUs (AMD EPYC).", "Together these used 6.5 vCPU-hours."]}}